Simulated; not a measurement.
{"material": "I-4 Ni₃P(110) on P4/nmm BaHI(001)", "family": "metals on semiconductors and insulators", "design": {"substrate": "BaHI", "film": "Ni3P", "fit": 1}, "method": "One abrupt interface between two stoichiometric slabs in vacuum, at 0 K, with the film strained to the substrate. Indices are on the axes of each space group's standard setting. Each crystal was relaxed beforehand in r²SCAN+rVV10 in VASP. The learned potential PET-MAD ranked its faces and endings, and with D3 chose the arrangement, and but for magnetic metals and some other magnets set the film's thinning and inner displacements and each slab's far face, which DFT holds as they are. r²SCAN+rVV10 in our DFT code (PAW, 480 eV, dipole correction) relaxed up to 6 Å on each side of the interface, and the same atoms of each slab alone, for up to three pairs of endings. The values are those of the pair with the highest work of separation less the cost of its two cuts, which is the potential's less what the bare slabs gain in DFT. Band edges are those of the unstrained bulk crystals in HSE06, plus any spin–orbit shift from r²SCAN in VASP, lined up by the atoms' potentials in each slab's middle, and followed to the interface along any field there.", "check_against_measurements": {"summary": "The barriers were compared with published measurements on 249 pairs, whatever face was measured and with a pair's two barriers related by its measured gap, and were 0.45 eV off for electrons and 0.53 for holes (root mean square), with the largest misses on wide gaps. Their differences between two substrates under one metal beat predicting none, though for electrons only narrowly without the gaps of over 5 eV, but those between two metals on one substrate didn't: they were 0.44 eV off against 0.38, though 70% of those measured at 0.2 eV or more had the right sign. The works were compared with those of 62 pairs, mostly from liquid drops on ceramics or glass and then raised by 28% (the median by which the solid metals' calculated surface energies exceed their liquids' measured surface tensions), and were 0.76 J/m² too high on average, most of all on nitrides, SiC and diamond, and their differences were worse than predicting none (1.04 against 0.54 J/m²). The dipole is unchecked. Where two metals' barriers were calculated to differ by 0.65 eV or more, the measured difference was typically a third of that, so a ranking of metals is the calculation's, and may not hold in real contacts. The 25 electron barriers that were calculated at 0.6 eV or less, with 1.5 eV or more for holes, were 0.5 eV too low on average. About a fifth of the library was added after this comparison: most of its magnets, ordered alloys and semimetals, every crystal of over 24 atoms, and those with Pr, Nd or a noble gas. Eleven electron barriers with those metals, seven of them Cr's, were then 0.77 eV off, or 0.43 without Cr on BN, which was 2.2 eV too low. Three more were stopped unfinished.", "properties": {"electron barrier": {"bar": "missed, with an error in a change of substrate of 0.63 eV, against a bar of 0.40 and 1.31 for predicting no change", "least_change_taken_as_resolved": "0.65 eV"}, "hole barrier": {"bar": "missed, with an error in a change of substrate of 0.80 eV, against a bar of 0.40 and 1.71 for predicting no change", "least_change_taken_as_resolved": "0.8 eV"}}, "failed": {"a barrier's change between two metals on one substrate": "an error of 0.44 eV, against a bar of 0.40 and 0.38 for predicting no change", "work of separation": "an error in a change of 1.04 J/m², against a bar of 0.45 and 0.54 for predicting no change"}}, "known_limit": "Against measurements of liquid metals on crystals with a gap, this method's works of separation did worse than predicting no change. They are those of ideal, clean faces, and can be many times the measured ones, above all on diamond, SiC and nitrides.", "warnings": ["Nothing tests how far the two crystals would react in time, or whether this interface could be grown. Other faces, endings or oxygen contents can give very different values."], "substrate": {"formula": "BaHI", "space_group": "P4/nmm", "lattice_lengths_A": [4.715, 4.715, 7.7], "face": "(001)", "cells_in_the_ending": 1, "outer_planes_before_relaxing": "I, Ba at 1.3 Å, H₂ at 2.6 Å", "on_the_relaxed_bare_face": "each element's outermost atom lies at a depth of 0.0 Å for I, 1.4 Å for Ba and 2.7 Å for H", "hse06_gap_eV": 3.49, "r2scan_rvv10_gap_without_spin_orbit_coupling_eV": 3.06, "spin_orbit_coupling_included": true, "bare_ionisation_energy_eV": 6.1, "bare_electron_affinity_eV": 2.61}, "film": {"formula": "Ni3P", "space_group": "I-4", "lattice_lengths_A": [8.844, 8.844, 4.317], "face": "(110)", "cells_in_the_ending": 1, "outer_planes_before_relaxing": "Ni₂, NiP at 0.4 Å, P at 1.0 Å, Ni at 1.3 Å", "on_the_relaxed_bare_face": "each element's outermost atom lies at a depth of 0.0 Å for Ni and 0.2 Å for P", "note": "The lattice lengths are the unstrained crystal's, and the bare levels the strained film's.", "bare_work_function_eV": 4.89}, "fit": "5 cells of Ni₃P(110) on 6 of BaHI(001), with [1-1-1] along [110], in 133.4 Å² and 268 atoms; the film is strained by +1.1% and −2.3% in the plane and +1.0% along its normal", "values": {"electron_barrier_eV": 1.6, "hole_barrier_eV": 1.89, "work_of_separation_J_per_m2": 0.43, "shortest_distance_across_A": 2.61, "interface_dipole_eV": 0.68}, "standard_errors": {}, "definitions": {"electron_barrier_eV": "The substrate's conduction edge less the Fermi level.", "hole_barrier_eV": "The Fermi level less the substrate's valence edge.", "work_of_separation_J_per_m2": "The energy to part the interface into two relaxed slabs, with the film still strained.", "shortest_distance_across_A": "The shortest distance between an atom of the substrate and one of the film.", "interface_dipole_eV": "How far joining raises the film's levels against the substrate's, from where a common vacuum level puts them."}, "search": ["the learned potential PET-MAD, with D3's dispersion, relaxed 32 placings, and has a work of separation of 0.48 J/m² for this one", "BaHI ends, before relaxing and in one cell of its face, in I, Ba at 1.3 Å, H₂ at 2.6 Å", "Ni₃P ends, before relaxing and in one cell of its face, in Ni₂, NiP at 0.4 Å, P at 1.0 Å, Ni at 1.3 Å"], "other_endings": [], "bonding": "shortest distance across 2.61 Å (Ni–I, the film's atom first); contacts within 1.17 times their covalent radii and 0.7 Å of both atoms' shortest: Ni–I 6.0 per nm² at 2.61–2.85 Å, Ni–Ba 1.5 per nm² at 3.65–3.74 Å", "structure": {"cell_A": [[4.715, 4.715, 0.0], [-14.144, 14.144, 0.0], [0.0, 0.0, 48.0]], "symbols": "I Ba H H Ba I I Ba H H Ba I I Ba H H Ba I I Ba H H Ba I I Ba H H Ba I I Ba H H Ba I I Ba H H Ba I I Ba H H Ba I I Ba H H Ba I I Ba H H Ba I I Ba H H Ba I I Ba H H Ba I I Ba H H Ba I I Ba H H Ba I I Ba H H Ba I I Ba H H Ba I I Ba H H Ba I I Ba H H Ba I Ni Ni P Ni P Ni Ni Ni Ni Ni Ni P Ni P Ni Ni Ni Ni P Ni P Ni Ni Ni Ni Ni Ni P Ni P Ni Ni Ni Ni P Ni P Ni Ni Ni Ni Ni Ni P Ni P Ni Ni Ni Ni P Ni P Ni Ni Ni Ni Ni Ni P Ni P Ni Ni Ni Ni P Ni P Ni Ni Ni Ni Ni Ni P Ni P Ni Ni Ni Ni P Ni P Ni Ni Ni Ni Ni Ni P Ni P Ni Ni Ni Ni P Ni P Ni Ni Ni Ni Ni Ni P Ni P Ni Ni Ni Ni P Ni P Ni Ni Ni Ni Ni Ni P Ni P Ni Ni Ni Ni P Ni P Ni Ni Ni Ni Ni Ni P Ni P Ni Ni Ni Ni P Ni P Ni Ni Ni Ni Ni Ni P Ni P Ni Ni", "substrate_atoms": 108, "positions_from_the_learned_potential_A": [[-7.07, 9.43, 7.06], [-9.43, 11.79, 8.47], [-4.71, 14.14, 9.77], [-7.08, 11.78, 9.77], [-7.08, 9.43, 11.09], [-9.43, 11.79, 12.36], [-7.07, 9.43, 14.8], [-9.43, 11.79, 16.1], [-4.71, 14.14, 17.43], [-7.07, 11.79, 17.43], [-7.07, 9.43, 18.77], [-9.43, 11.79, 20.06], [-7.07, 9.43, 22.5], [-9.42, 11.79, 23.73], [-4.73, 14.13, 25.01], [-7.06, 11.79, 25.03], [-7.09, 9.43, 26.31], [-9.36, 11.66, 27.47], [-7.07, 14.14, 7.06], [-9.43, 16.5, 8.47], [-9.43, 14.14, 9.77], [-7.08, 16.5, 9.77], [-7.08, 14.15, 11.09], [-9.43, 16.5, 12.36], [-7.07, 14.14, 14.8], [-9.43, 16.5, 16.1], [-9.43, 14.14, 17.43], [-7.07, 16.5, 17.43], [-7.07, 14.14, 18.77], [-9.43, 16.5, 20.06], [-7.07, 14.14, 22.5], [-9.4, 16.54, 23.76], [-9.39, 14.15, 25.11], [-11.71, 11.82, 25.06], [-7.05, 14.15, 26.41], [-9.2, 16.67, 27.41], [-2.36, 4.71, 7.06], [-4.71, 7.07, 8.47], [0.0, 9.43, 9.77], [-2.36, 7.07, 9.77], [-2.36, 4.72, 11.09], [-4.71, 7.07, 12.36], [-2.36, 4.71, 14.8], [-4.71, 7.07, 16.1], [-0.0, 9.43, 17.43], [-2.36, 7.07, 17.43], [-2.36, 4.71, 18.77], [-4.71, 7.07, 20.06], [-2.36, 4.71, 22.5], [-4.7, 7.06, 23.78], [-0.01, 9.44, 25.24], [-2.39, 7.07, 25.22], [-2.42, 4.72, 26.67], [-4.82, 7.23, 27.62], [-2.36, 9.43, 7.06], [-4.71, 11.79, 8.47], [-4.71, 9.43, 9.77], [-2.36, 11.78, 9.77], [-2.36, 9.43, 11.09], [-4.71, 11.79, 12.36], [-2.36, 9.43, 14.8], [-4.71, 11.79, 16.1], [-4.71, 9.43, 17.43], [-2.36, 11.79, 17.43], [-2.36, 9.43, 18.77], [-4.71, 11.79, 20.06], [-2.36, 9.43, 22.5], [-4.7, 11.78, 23.73], [-4.68, 9.41, 25.11], [-2.34, 11.75, 25.08], [-2.37, 9.46, 26.58], [-4.74, 11.84, 27.4], [-11.79, 14.14, 7.06], [-0.0, 2.36, 8.47], [-9.43, 18.86, 9.77], [2.35, 2.35, 9.77], [-11.79, 14.15, 11.09], [-0.0, 2.36, 12.36], [-11.79, 14.14, 14.8], [-0.0, 2.36, 16.1], [0.0, 0.0, 17.43], [2.36, 2.36, 17.43], [-11.79, 14.14, 18.77], [-0.0, 2.36, 20.06], [-11.79, 14.14, 22.5], [-0.03, 2.35, 23.82], [-0.0, 0.01, 25.06], [-11.76, 16.51, 25.15], [-11.65, 14.19, 26.48], [-0.07, 2.16, 27.47], [2.36, 4.71, 7.06], [-0.0, 7.07, 8.47], [0.0, 4.71, 9.77], [2.35, 7.07, 9.77], [2.35, 4.72, 11.09], [0.0, 7.07, 12.36], [2.36, 4.71, 14.8], [0.0, 7.07, 16.1], [-0.0, 4.71, 17.43], [2.36, 7.07, 17.43], [2.36, 4.71, 18.77], [0.0, 7.07, 20.06], [2.36, 4.71, 22.5], [-0.03, 7.07, 23.82], [-0.08, 4.72, 25.22], [2.24, 7.07, 25.23], [2.28, 4.64, 26.56], [-0.09, 7.08, 27.76], [-12.94, 14.76, 40.94], [-10.18, 17.71, 40.92], [3.74, 5.68, 40.76], [-10.3, 15.15, 40.67], [-8.17, 14.73, 40.35], [-8.32, 16.86, 39.84], [-11.82, 14.43, 38.85], [4.59, 4.77, 38.81], [-10.62, 16.77, 38.5], [-9.3, 14.69, 38.37], [-8.14, 17.11, 37.47], [-0.59, 1.3, 37.13], [-12.67, 14.89, 36.53], [-7.99, 15.12, 36.61], [-9.91, 18.13, 36.21], [-10.16, 15.52, 36.16], [-0.7, 1.41, 34.83], [-8.3, 16.65, 34.87], [-13.23, 14.06, 34.38], [-8.28, 14.18, 34.51], [-9.98, 15.5, 33.95], [-10.21, 17.69, 33.59], [0.48, 1.21, 32.6], [-12.36, 13.28, 32.49], [-8.69, 15.86, 32.26], [-11.2, 15.62, 32.24], [-10.06, 18.0, 31.22], [-13.0, 14.41, 30.63], [-0.42, 1.8, 30.19], [-9.95, 15.96, 30.44], [-8.17, 17.06, 29.89], [-8.36, 14.45, 30.1], [2.15, 7.21, 40.94], [0.19, 5.45, 40.92], [-0.04, 7.56, 40.76], [0.07, 2.9, 40.67], [2.2, 2.47, 40.35], [2.05, 4.6, 39.84], [-1.44, 2.17, 38.85], [0.82, 6.65, 38.81], [-0.24, 4.52, 38.5], [1.08, 2.44, 38.37], [2.24, 4.85, 37.47], [0.36, 7.9, 37.13], [-2.29, 2.64, 36.53], [2.38, 2.87, 36.61], [0.46, 5.87, 36.21], [0.21, 3.26, 36.16], [0.23, 8.01, 34.84], [2.06, 4.39, 34.87], [1.85, 6.52, 34.42], [-12.11, 16.07, 34.51], [0.37, 3.25, 33.92], [0.16, 5.44, 33.59], [1.42, 7.85, 32.65], [2.75, 5.74, 32.57], [1.7, 3.6, 32.29], [-0.81, 3.35, 32.16], [0.33, 5.84, 31.25], [2.18, 6.96, 30.74], [0.55, 8.39, 30.21], [0.5, 3.84, 30.39], [2.32, 4.88, 30.15], [2.05, 2.23, 30.13], [-1.63, 9.1, 40.94], [-3.58, 7.33, 40.92], [-3.81, 9.45, 40.76], [-3.7, 4.78, 40.67], [-1.57, 4.35, 40.35], [-1.72, 6.49, 39.84], [-0.5, 8.77, 38.85], [-2.95, 8.54, 38.81], [-4.02, 6.4, 38.5], [-2.7, 4.32, 38.37], [-1.54, 6.74, 37.47], [-3.42, 9.79, 37.13], [-1.35, 9.24, 36.53], [-1.39, 4.75, 36.61], [-3.31, 7.76, 36.21], [-3.56, 5.15, 36.16], [-3.55, 9.89, 34.85], [-1.73, 6.27, 34.86], [-1.93, 8.4, 34.41], [-1.72, 3.81, 34.5], [-3.41, 5.12, 33.88], [-3.61, 7.32, 33.56], [-2.36, 9.72, 32.67], [-1.02, 7.65, 32.52], [-2.07, 5.52, 32.23], [-4.59, 5.29, 32.09], [-3.41, 7.7, 31.19], [-1.6, 8.86, 30.71], [-3.24, 10.25, 30.31], [-3.25, 5.68, 30.31], [-1.45, 6.8, 29.97], [-1.68, 4.17, 30.08], [-5.4, 10.99, 40.94], [-7.35, 9.22, 40.92], [-7.58, 11.34, 40.76], [-2.76, 11.38, 40.67], [-5.34, 6.24, 40.35], [-5.5, 8.37, 39.84], [-4.27, 10.66, 38.85], [-6.72, 10.43, 38.81], [-7.79, 8.29, 38.5], [-1.75, 10.92, 38.37], [-5.31, 8.63, 37.47], [-7.19, 11.67, 37.13], [-5.12, 11.12, 36.53], [-5.16, 6.64, 36.61], [-7.09, 9.64, 36.21], [-2.62, 11.75, 36.16], [-7.31, 11.78, 34.85], [-5.5, 8.14, 34.85], [-5.7, 10.27, 34.42], [-5.47, 5.68, 34.49], [-2.46, 11.72, 33.88], [-7.38, 9.21, 33.53], [-6.14, 11.58, 32.67], [-4.8, 9.49, 32.53], [-5.87, 7.37, 32.2], [-3.68, 11.9, 32.13], [-7.27, 9.58, 31.13], [-5.4, 10.68, 30.75], [-7.07, 12.13, 30.37], [-7.09, 7.55, 30.35], [-5.26, 8.64, 30.0], [-5.45, 6.04, 29.93], [-9.17, 12.87, 40.94], [-6.41, 15.82, 40.92], [-11.35, 13.22, 40.76], [-6.53, 13.27, 40.67], [-4.4, 12.84, 40.35], [-9.27, 10.26, 39.84], [-8.05, 12.54, 38.85], [-10.49, 12.31, 38.81], [-6.84, 14.89, 38.5], [-5.52, 12.81, 38.37], [-9.08, 10.51, 37.47], [-10.96, 13.56, 37.13], [-8.9, 13.01, 36.53], [-4.22, 13.24, 36.61], [-10.86, 11.53, 36.21], [-6.39, 13.63, 36.16], [-11.09, 13.66, 34.85], [-9.25, 10.03, 34.85], [-9.46, 12.17, 34.43], [-4.53, 12.28, 34.5], [-6.18, 13.62, 33.89], [-6.42, 15.81, 33.56], [-9.9, 13.48, 32.69], [-8.59, 11.38, 32.53], [-4.95, 13.99, 32.11], [-7.43, 13.76, 32.19], [-11.07, 11.43, 31.17], [-9.23, 12.56, 30.77], [-10.87, 13.99, 30.35], [-6.18, 14.15, 30.24], [-9.09, 10.56, 29.89], [-4.56, 12.58, 29.93]], "relaxed_positions_A": [[-7.07, 9.43, 7.06], [-9.43, 11.79, 8.47], [-4.71, 14.14, 9.77], [-7.08, 11.78, 9.77], [-7.08, 9.43, 11.09], [-9.43, 11.79, 12.36], [-7.07, 9.43, 14.8], [-9.43, 11.79, 16.1], [-4.71, 14.14, 17.43], [-7.07, 11.79, 17.43], [-7.07, 9.43, 18.77], [-9.43, 11.79, 20.06], [-7.07, 9.43, 22.5], [-9.41, 11.79, 23.71], [-4.7, 14.15, 24.97], [-7.05, 11.8, 25.0], [-7.07, 9.45, 26.27], [-9.33, 11.65, 27.52], [-7.07, 14.14, 7.06], [-9.43, 16.5, 8.47], [-9.43, 14.14, 9.77], [-7.08, 16.5, 9.77], [-7.08, 14.15, 11.09], [-9.43, 16.5, 12.36], [-7.07, 14.14, 14.8], [-9.43, 16.5, 16.1], [-9.43, 14.14, 17.43], [-7.07, 16.5, 17.43], [-7.07, 14.14, 18.77], [-9.43, 16.5, 20.06], [-7.07, 14.14, 22.5], [-9.39, 16.53, 23.76], [-9.38, 14.13, 25.07], [-11.69, 11.82, 25.03], [-7.02, 14.14, 26.32], [-9.18, 16.62, 27.43], [-2.36, 4.71, 7.06], [-4.71, 7.07, 8.47], [0.0, 9.43, 9.77], [-2.36, 7.07, 9.77], [-2.36, 4.72, 11.09], [-4.71, 7.07, 12.36], [-2.36, 4.71, 14.8], [-4.71, 7.07, 16.1], [0.0, 9.43, 17.43], [-2.36, 7.07, 17.43], [-2.36, 4.71, 18.77], [-4.71, 7.07, 20.06], [-2.36, 4.71, 22.5], [-4.69, 7.06, 23.77], [0.01, 9.45, 25.21], [-2.37, 7.07, 25.2], [-2.4, 4.72, 26.62], [-4.8, 7.26, 27.67], [-2.36, 9.43, 7.06], [-4.71, 11.79, 8.47], [-4.71, 9.43, 9.77], [-2.36, 11.78, 9.77], [-2.36, 9.43, 11.09], [-4.71, 11.79, 12.36], [-2.36, 9.43, 14.8], [-4.71, 11.79, 16.1], [-4.71, 9.43, 17.43], [-2.36, 11.79, 17.43], [-2.36, 9.43, 18.77], [-4.71, 11.79, 20.06], [-2.36, 9.43, 22.5], [-4.69, 11.78, 23.72], [-4.66, 9.42, 25.08], [-2.31, 11.76, 25.05], [-2.35, 9.48, 26.51], [-4.71, 11.86, 27.42], [-11.79, 14.14, 7.06], [-0.0, 2.36, 8.47], [-9.43, 18.86, 9.77], [2.35, 2.35, 9.77], [-11.79, 14.15, 11.09], [0.0, 2.36, 12.36], [-11.79, 14.14, 14.8], [0.0, 2.36, 16.1], [0.0, 0.0, 17.43], [2.36, 2.36, 17.43], [-11.79, 14.14, 18.77], [0.0, 2.36, 20.06], [-11.79, 14.14, 22.5], [-0.03, 2.35, 23.82], [0.0, 0.0, 25.04], [-11.75, 16.51, 25.11], [-11.65, 14.17, 26.41], [-0.04, 2.18, 27.48], [2.36, 4.71, 7.06], [-0.0, 7.07, 8.47], [0.0, 4.71, 9.77], [2.35, 7.07, 9.77], [2.35, 4.72, 11.09], [0.0, 7.07, 12.36], [2.36, 4.71, 14.8], [0.0, 7.07, 16.1], [0.0, 4.71, 17.43], [2.36, 7.07, 17.43], [2.36, 4.71, 18.77], [0.0, 7.07, 20.06], [2.36, 4.71, 22.5], [-0.02, 7.07, 23.81], [-0.06, 4.74, 25.2], [2.25, 7.07, 25.2], [2.33, 4.66, 26.48], [-0.09, 7.09, 27.82], [-12.96, 14.75, 41.01], [-10.2, 17.7, 40.99], [3.72, 5.67, 40.83], [-10.32, 15.15, 40.73], [-8.19, 14.72, 40.42], [-8.34, 16.86, 39.91], [-11.84, 14.43, 38.92], [4.58, 4.76, 38.88], [-10.63, 16.77, 38.57], [-9.31, 14.69, 38.43], [-8.15, 17.11, 37.54], [-0.61, 1.3, 37.19], [-12.68, 14.89, 36.59], [-8.01, 15.12, 36.67], [-9.93, 18.12, 36.28], [-10.18, 15.51, 36.22], [-0.72, 1.4, 34.89], [-8.33, 16.64, 34.92], [-13.24, 14.07, 34.44], [-8.31, 14.17, 34.56], [-10.0, 15.51, 34.0], [-10.22, 17.71, 33.64], [0.46, 1.21, 32.65], [-12.38, 13.27, 32.54], [-8.71, 15.85, 32.3], [-11.22, 15.61, 32.29], [-10.07, 18.0, 31.28], [-13.02, 14.41, 30.68], [-0.44, 1.81, 30.27], [-9.96, 15.96, 30.48], [-8.18, 17.05, 29.98], [-8.36, 14.45, 30.14], [2.13, 7.21, 41.01], [0.18, 5.44, 40.99], [-0.05, 7.56, 40.83], [0.05, 2.89, 40.73], [2.19, 2.47, 40.42], [2.03, 4.6, 39.91], [-1.46, 2.17, 38.92], [0.8, 6.65, 38.88], [-0.26, 4.51, 38.57], [1.06, 2.43, 38.43], [2.22, 4.85, 37.54], [0.34, 7.9, 37.19], [-2.31, 2.63, 36.59], [2.36, 2.86, 36.67], [0.44, 5.87, 36.28], [0.19, 3.26, 36.22], [0.21, 8.0, 34.89], [2.04, 4.38, 34.93], [1.83, 6.52, 34.47], [-12.12, 16.07, 34.57], [0.34, 3.25, 33.98], [0.14, 5.44, 33.63], [1.4, 7.84, 32.68], [2.72, 5.73, 32.6], [1.68, 3.57, 32.34], [-0.83, 3.35, 32.21], [0.32, 5.84, 31.29], [2.16, 6.96, 30.77], [0.52, 8.38, 30.25], [0.5, 3.83, 30.44], [2.32, 4.88, 30.22], [2.05, 2.24, 30.19], [-1.64, 9.1, 41.01], [-3.6, 7.33, 40.99], [-3.83, 9.45, 40.83], [-3.72, 4.78, 40.73], [-1.59, 4.35, 40.42], [-1.74, 6.48, 39.91], [-0.52, 8.77, 38.92], [-2.97, 8.54, 38.88], [-4.03, 6.4, 38.57], [-2.71, 4.32, 38.43], [-1.55, 6.74, 37.54], [-3.43, 9.79, 37.19], [-1.37, 9.23, 36.59], [-1.41, 4.75, 36.67], [-3.33, 7.75, 36.28], [-3.58, 5.14, 36.22], [-3.57, 9.88, 34.9], [-1.75, 6.26, 34.92], [-1.94, 8.4, 34.46], [-1.74, 3.8, 34.55], [-3.44, 5.13, 33.93], [-3.63, 7.32, 33.6], [-2.38, 9.72, 32.71], [-1.05, 7.64, 32.56], [-2.1, 5.52, 32.28], [-4.61, 5.27, 32.13], [-3.42, 7.7, 31.24], [-1.62, 8.86, 30.74], [-3.27, 10.24, 30.38], [-3.26, 5.67, 30.36], [-1.45, 6.78, 30.03], [-1.68, 4.17, 30.15], [-5.42, 10.98, 41.01], [-7.37, 9.22, 40.99], [-7.6, 11.33, 40.83], [-2.78, 11.38, 40.73], [-5.36, 6.24, 40.42], [-5.51, 8.37, 39.91], [-4.29, 10.65, 38.92], [-6.74, 10.42, 38.88], [-7.81, 8.28, 38.57], [-1.77, 10.92, 38.43], [-5.32, 8.62, 37.54], [-7.21, 11.67, 37.19], [-5.14, 11.12, 36.59], [-5.18, 6.64, 36.67], [-7.1, 9.64, 36.28], [-2.64, 11.74, 36.22], [-7.32, 11.77, 34.9], [-5.52, 8.14, 34.9], [-5.72, 10.27, 34.46], [-5.5, 5.68, 34.54], [-2.48, 11.73, 33.94], [-7.39, 9.21, 33.56], [-6.15, 11.58, 32.7], [-4.83, 9.48, 32.57], [-5.88, 7.35, 32.25], [-3.7, 11.89, 32.18], [-7.29, 9.58, 31.15], [-5.43, 10.67, 30.76], [-7.09, 12.14, 30.43], [-7.11, 7.54, 30.4], [-5.27, 8.62, 30.07], [-5.45, 6.03, 29.98], [-9.19, 12.87, 41.01], [-6.42, 15.82, 40.99], [-11.37, 13.22, 40.83], [-6.55, 13.26, 40.73], [-4.42, 12.84, 40.42], [-9.29, 10.25, 39.91], [-8.06, 12.54, 38.92], [-10.51, 12.31, 38.88], [-6.86, 14.88, 38.57], [-5.54, 12.8, 38.43], [-9.1, 10.51, 37.54], [-10.98, 13.56, 37.19], [-8.91, 13.0, 36.59], [-4.24, 13.24, 36.67], [-10.88, 11.52, 36.28], [-6.41, 13.63, 36.22], [-11.11, 13.66, 34.91], [-9.26, 10.02, 34.9], [-9.47, 12.16, 34.48], [-4.56, 12.28, 34.55], [-6.21, 13.62, 33.94], [-6.44, 15.82, 33.61], [-9.92, 13.47, 32.74], [-8.61, 11.36, 32.57], [-4.97, 13.97, 32.15], [-7.44, 13.76, 32.23], [-11.08, 11.43, 31.23], [-9.25, 12.57, 30.81], [-10.89, 13.99, 30.42], [-6.19, 14.14, 30.28], [-9.1, 10.57, 29.98], [-4.56, 12.58, 30.0]], "largest_force_eV_per_A": 0.037}, "run_times": ["structure search with the learned potential PET-MAD and D3 (268 atoms): 379 s on 16 vCPUs (AMD EPYC).", "r²SCAN+rVV10 potentials and edges of a bulk crystal in our DFT code (6 atoms): 5 s on 16 vCPUs (Intel Xeon).", "HSE06 band edges of a bulk crystal in our DFT code (6 atoms): 8 s on 16 vCPUs (AMD EPYC).", "r²SCAN+rVV10 relaxation of a slab in our DFT code (268 atoms): 1,363 s on 60 vCPUs (Intel Xeon).", "r²SCAN+rVV10 single point of a slab in our DFT code (268 atoms): 542 s on 60 vCPUs (AMD EPYC).", "r²SCAN+rVV10 relaxation of a slab in our DFT code, 2 runs (108 to 160 atoms): 229 to 417 s each on 16 vCPUs (AMD EPYC).", "r²SCAN+rVV10 single point of a slab in our DFT code, 2 runs (108 to 160 atoms): 145 to 281 s each on 16 vCPUs (AMD EPYC)."]}